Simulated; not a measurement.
{"film": "amorphous Sn–Zn oxide (Sn:Zn = 1:1)", "defect": "one H in an oxygen vacancy", "series": "Single H atoms in oxygen vacancies in amorphous Sn–Zn oxide (Sn:Zn = 1:1), from site to site", "method": "Plane-wave PAW DFT in our DFT code, at the one k-point (¼, ¼, ¼) and at the film's own fixed lattice. r²SCAN found the structures, with the middle of a smooth cutoff at 330 eV in the searches and then at 540 eV. HSE06, DD-PBE0 and HISS are single points at those structures, at 510 eV. DD-PBE0 has 1/ε∞ = 0.263 of exact exchange, by the film's calculated ε∞, and HISS is a double range-separated hybrid. An even number of electrons was relaxed without spin, and then tested for a lower magnetic state in r²SCAN, but in the hybrids only at saddles with a narrow gap. \"HSE06, relaxed\" is no single point, but has each structure converged again in HSE06. At each charge DFT relaxed starting structures about the site, and for a full shell that stayed there a learned potential proposed more. The lowest form at the site was taken, which needn't be the lowest in the cell. Where hops were searched, it then settled, step by step, into any lower minimum that it reaches with its electrons kept, either over less than 0.2 eV or, if that minimum is no hop away, by a way no higher than its lowest hop. Values are for the settled form unless they say otherwise. Only forms with the H on metal were searched, and a hydroxyl beside trapped electrons may lie lower, as one did by 1.1 eV in r²SCAN in a cell of amorphous SnO₂. Further electrons count as the defect's if a metal within 4.2 Å of the H has a good share of them, so their trap may be a new bond beside it. Some starts at −1 moved metals, an O or the H by 1 to 3 Å to make room for one, and how fast such a form arises is unknown. The learned potential followed up only the first round of those starts, and only where that gave a new or lower form. A hop moves an O or H by over 1.5 Å to another site, or changes what an H is bonded to. It keeps any trapped electrons at every minimum and saddle on its way, and in r²SCAN has a barrier back of at least 0.15 eV. Its barrier is r²SCAN's highest saddle over the start, with no zero-point energy or correction for images. Where it has several, those within 0.1 eV of that one were tested too, and some lower ones, as where its prefactor is large. Its rate adds the waiting time over any of them that lengthens the wait by a quarter or more in some method. An untested one may still be the slowest. A rate is along that one way, and counts no time in any minimum but the start. A hop's end may fall further. A single hop may be undone, so these aren't the activation energies of diffusion. Climbing-image nudged elastic bands (NEBs) ran towards the likeliest neighbouring minima. A saddle was sought at each hump, and any that converged was relaxed down both sides, until saddles, or NEBs with no hump, joined the two ends, or a few rounds had run. The lowest hops found are given, with each sort of end in turn. Rates are from harmonic transition-state theory with quantum modes and no thermal expansion, times Skodje and Truhlar's tunnelling factor for a parabolic barrier. A prefactor is one saddle's rate divided by exp(−barrier/kT), so it includes the zero-point energy, which the barrier leaves out. Every method's rate has r²SCAN's prefactor, in which any other mode within 15 cm⁻¹ of zero counts as 15. The modes are the whole cell's, at the lower cutoff. Structures and charges are r²SCAN's. A metal counts as bonded to O and to H within 2.6 and 2.35 Å for Sn and 2.5 and 2.25 Å for Zn. A bond to O is broken or made if it passes that by 0.15 Å on both sides. Coordinates are in Å from the O, the vacant site, the H or the middle of two H.", "film's_making": "The film is modelled by 6 cubic and periodic cells of 155 atoms, with no surface and no hydrogen of their own. They're fully oxidised (Sn at +4, Zn at +2), so no cation dopes them, and they have no carriers. A learned potential cooled each from a melt, at 30 K/ps from 1,900 to 700 K, at no pressure. Its cations began mixed at random, and cells so small can't show whether they would separate. r²SCAN relaxed the cells to zero pressure, though a cube keeps a shear stress, mostly of 1 to 2 GPa, and aged them: it put a vacancy (neutral, and +2) or a proton at each O, or a hydride beside each metal atom, relaxed, undid that and relaxed again, and kept forms that were over 0.04 eV lower with no O–O or metal–metal bond. A wider search can still find lower ones. A sputtered or ALD film isn't made so, and its structure may differ.", "known_errors": "A random sample of defects was repeated, across some tens of amorphous oxides of In or Sn with various other cations. At the same structures, 55 r²SCAN barriers differed in VASP by 0.04 eV (root mean square; 5% of their mean). Against the RPA at the same structures, 227 barriers differed by 14% of their mean in r²SCAN, 8% in HSE06, 7% in DD-PBE0 and 18% in HISS (root mean squares). On average r²SCAN's were 7% lower, and HISS's 7% higher. The following tests are of the same methods in amorphous In–Ga–Zn oxides, and not in this film. At 34 sites r²SCAN's search was repeated with twice the effort and another seed. Of their 50 lowest barriers, 37 stayed within 0.05 eV. The rest moved by a median of 24%, and three several-fold, mostly as the defect began in another form. At the full cutoff and with opposite finite differences, 12 hops' r²SCAN prefactors moved by 0.08 of a decade (root mean square; 20%), but the harmonic approximation itself wasn't tested. Converged again in cells eight times as large, in r²SCAN at the lower cutoff, 61 barriers moved by 0.10 eV (root mean square; 12% of their mean), and most where the defect rearranges the film widely. Nine more had saddles whose filled level lay over r²SCAN's conduction edge or within 0.3 eV of it, and at least four of those ionised. Even with their electrons kept at the defect, the nine fell by 25% on average (17% in HSE06 at those structures), and two by over 75%.", "lab_check": "Nothing that this method gives for defects in this film has been checked against measurements. Against six measured amorphous oxides with Sn or Mg, HSE06's gaps were on average 31% too narrow, and HISS's and DD-PBE0's 12 and 15% off (root mean squares). What follows is of the same method in oxides of In, Ga and Zn alone. We found no measured barrier or rate that is known to be this defect's, so these values are unchecked. Models of films' anneals and transistors' drift that were built on like calculations have missed their tests against measurements.", "cell": {"atoms": "Sn31 Zn31 O93", "side_Å": 12.39, "film's_density_g/cm³": 6.2}, "site": "cell 2, site 137 (Sn2Zn), an O that was chosen at random, apart from its cell's others", "charges": [{"charge": "+1", "start": {"vacant_O_site_in_the_perfect_film": {"its_metals_(and_how_many_O_each_has)": "Zn at 2.01 Å (4 O), Sn at 2.06 Å (6 O), Sn at 2.09 Å (6 O)", "Bader_charge_e": -1.32, "electron's_potential_energy_over_the_mean_at_O_eV": -0.03}, "hydrogen_is": "H on metal", "hydrogen": [{"nearest_O_Å": 2.713, "its_metals": "Sn at 1.76 Å (5 O)", "Bader_charge_e": -0.4}]}, "search": "55 relaxations at neighbouring places, 49 NEBs and 62 saddles", "hops": [{"hop": "the O about the H rearrange", "saddles_on_the_way": 2, "H_moves_Å": [1.1], "film's_change": {"furthest_move": "O by 1.79 Å", "move_over_0.5_Å": "3 O, 3 Zn and 1 Sn", "bonds_broken": "1 Sn–O and 5 Zn–O", "bonds_made": "3 Sn–O and 4 Zn–O"}, "saddle": {"its_unstable_mode_moves_most": "O", "hydrogen": [{"nearest_O_Å": 2.603, "its_metals": "Zn at 1.69 Å (3 O), Sn at 1.85 Å (5 O)", "Bader_charge_e": -0.46}], "moving_O's_metals": "Zn at 1.89 Å (5 O), Sn at 1.98 Å (5 O)", "atoms_within_3.5_Å_of_the_moving_O_xyz": "O 0.00 0.00 0.00; Zn -1.10 -0.16 -1.53; Sn 1.45 -0.91 0.99; H 0.12 -1.85 1.86; O -0.15 1.60 -2.16; O 2.76 0.30 0.03; Zn -0.30 1.30 2.49; O -1.26 2.29 1.15; O 1.67 -2.34 -0.43; Sn 2.01 1.45 -1.55; O 1.52 0.62 2.48; O -1.65 -2.29 -1.21; O -3.06 0.04 -0.66; Sn -2.67 -1.67 0.36; O 1.24 2.97 -0.44; Zn 0.06 -3.26 -0.89; Sn -0.81 3.22 -0.80", "imaginary_wavenumber_cm⁻¹": 155}, "end": {"hydrogen_is": "H on metal", "hydrogen": [{"nearest_O_Å": 2.425, "its_metals": "Zn at 1.64 Å (3 O), Sn at 1.83 Å (5 O)", "Bader_charge_e": -0.45}]}, "end_over_the_start_eV": {"r²SCAN": -0.05, "HSE06": 0.15, "DD-PBE0": 0.16, "HISS": 0.22, "HSE06, relaxed": 0.15}, "barrier_eV": {"r²SCAN": 0.81, "HSE06": 1.04, "DD-PBE0": 1.05, "HISS": 1.09, "HSE06, relaxed": 1.03}, "barrier's_range_across_methods": {"eV": 0.28, "percent_of_their_mean": 28}, "zero-point_change_eV": 0.0, "rates": {"100 °C": {"prefactor_THz": 15.0, "log10_of_the_rate_per_second": {"r²SCAN": 2.3, "HSE06": -0.8, "DD-PBE0": -0.9, "HISS": -1.6, "HSE06, relaxed": -0.7}, "range_in_decades": 3.8, "H's_rate_over_D's": 0.9}, "250 °C": {"prefactor_THz": 17.0, "log10_of_the_rate_per_second": {"r²SCAN": 5.4, "HSE06": 3.2, "DD-PBE0": 3.2, "HISS": 2.7, "HSE06, relaxed": 3.3}, "range_in_decades": 2.7, "H's_rate_over_D's": 0.9}, "400 °C": {"prefactor_THz": 17.0, "log10_of_the_rate_per_second": {"r²SCAN": 7.2, "HSE06": 5.5, "DD-PBE0": 5.4, "HISS": 5.1, "HSE06, relaxed": 5.6}, "range_in_decades": 2.1, "H's_rate_over_D's": 1.0}}}, {"hop": "from H on metal to a hydroxyl", "saddles_on_the_way": 1, "H_moves_Å": [1.03], "film's_change": {"furthest_move": "O by 0.90 Å", "move_over_0.5_Å": "2 O and 1 Zn", "bonds_broken": "1 Sn–O and 1 Zn–O", "bonds_made": "1 Sn–O"}, "saddle": {"its_unstable_mode_moves_most": "H", "hydrogen": [{"nearest_O_Å": 1.487, "its_metals": "Sn at 1.85 Å (5 O)", "Bader_charge_e": -0.01}], "atoms_within_3.5_Å_of_the_moving_H_xyz": "H 0.00 0.00 0.00; O -1.45 0.19 0.24; Sn 1.75 0.04 -0.58; Zn -0.03 2.26 1.11; Sn -2.27 -0.77 -1.19; O -0.64 1.02 2.42; Zn -1.73 -0.56 2.04; O 1.89 1.91 0.91; O 1.05 0.68 -2.60; O 2.08 -1.58 -1.71; O -0.80 -2.30 2.01; O 3.09 -0.76 0.82; O -1.24 -1.33 -2.77; Zn 0.45 -2.32 -2.33; O -0.92 3.21 -0.34; Zn -0.73 0.73 -3.21", "imaginary_wavenumber_cm⁻¹": 665}, "end": {"hydrogen_is": "a hydroxyl", "hydrogen": [{"nearest_O_Å": 0.986, "next_O_Å": 2.27, "between_those_O_Å": 2.46, "nearest_O's_metals": "Sn at 1.95 Å (5 O), Zn at 2.04 Å (5 O)", "Bader_charge_e": 0.54}], "trapped_electrons": {"of_the_highest_filled_level": "Sn with 5 O has 26% (and gains 1.06 e)"}}, "end_over_the_start_eV": {"r²SCAN": 0.6, "HSE06": 0.5, "DD-PBE0": 0.52, "HISS": 0.61}, "barrier_eV": {"r²SCAN": 1.18, "HSE06": 1.16, "DD-PBE0": 1.18, "HISS": 1.32, "HSE06, relaxed": 1.15}, "barrier's_range_across_methods": {"eV": 0.17, "percent_of_their_mean": 15}, "zero-point_change_eV": -0.07, "rates": {"100 °C": {"prefactor_THz": 500.0, "log10_of_the_rate_per_second": {"r²SCAN": -1.2, "HSE06": -0.9, "DD-PBE0": -1.3, "HISS": -3.2, "HSE06, relaxed": -0.8}, "range_in_decades": 2.4, "H's_rate_over_D's": 1.9}, "250 °C": {"prefactor_THz": 320.0, "log10_of_the_rate_per_second": {"r²SCAN": 3.2, "HSE06": 3.4, "DD-PBE0": 3.1, "HISS": 1.8, "HSE06, relaxed": 3.4}, "range_in_decades": 1.7, "H's_rate_over_D's": 1.6}, "400 °C": {"prefactor_THz": 260.0, "log10_of_the_rate_per_second": {"r²SCAN": 5.6, "HSE06": 5.7, "DD-PBE0": 5.6, "HISS": 4.5, "HSE06, relaxed": 5.8}, "range_in_decades": 1.3, "H's_rate_over_D's": 1.5}}, "notes": ["At the end, relaxing in HSE06 led to another structure, with a move of 0.8 Å, so that has no value."]}, {"hop": "from H on metal to a hydroxyl", "saddles_on_the_way": 1, "H_moves_Å": [2.35], "film's_change": {"furthest_move": "Zn by 1.29 Å", "move_over_0.5_Å": "1 Zn and 1 O", "bonds_broken": "1 Zn–O", "bonds_made": "3 Zn–O"}, "saddle": {"its_unstable_mode_moves_most": "H", "hydrogen": [{"nearest_O_Å": 1.509, "its_metals": "Sn at 2.04 Å (5 O)", "Bader_charge_e": 0.03}], "atoms_within_3.5_Å_of_the_moving_H_xyz": "H 0.00 0.00 0.00; O -0.70 -0.89 0.99; Sn 1.39 0.88 -1.22; Zn 0.48 -2.44 0.23; Zn -2.11 0.45 1.38; O -0.96 1.99 1.56; O 2.86 0.14 0.08; O 1.50 -1.94 1.87; O 1.74 -0.63 -2.51; O -2.86 1.32 -0.32; O 1.59 2.75 0.18; Sn -2.62 0.16 -1.89; O -0.06 -2.82 -1.58; Zn -0.27 3.27 0.35; Sn -0.13 -1.40 3.03; O -2.57 -1.80 -1.15; Zn 0.13 -1.44 -3.06; O 1.16 0.38 3.19; Sn 2.77 -0.29 2.08", "imaginary_wavenumber_cm⁻¹": 1254}, "end": {"hydrogen_is": "a hydroxyl", "hydrogen": [{"nearest_O_Å": 0.965, "next_O_Å": 2.42, "between_those_O_Å": 2.74, "nearest_O's_metals": "Zn at 2.01 Å (5 O), Sn at 2.17 Å (6 O), Zn at 2.18 Å (4 O)", "Bader_charge_e": 0.57}], "trapped_electrons": {"of_the_highest_filled_level": "Sn with 5 O has 31% (and gains 1.05 e)"}}, "end_over_the_start_eV": {"r²SCAN": -0.17, "HSE06": -0.14, "DD-PBE0": -0.12, "HISS": 0.1, "HSE06, relaxed": -0.14}, "barrier_eV": {"r²SCAN": 1.22, "HSE06": 1.32, "DD-PBE0": 1.35, "HISS": 1.58, "HSE06, relaxed": 1.32}, "barrier's_range_across_methods": {"eV": 0.36, "percent_of_their_mean": 26}, "zero-point_change_eV": -0.09, "rates": {"100 °C": {"prefactor_THz": 1400.0, "log10_of_the_rate_per_second": {"r²SCAN": -1.3, "HSE06": -2.7, "DD-PBE0": -3.1, "HISS": -6.2, "HSE06, relaxed": -2.6}, "range_in_decades": 4.9, "H's_rate_over_D's": 3.9}, "250 °C": {"prefactor_THz": 430.0, "log10_of_the_rate_per_second": {"r²SCAN": 2.9, "HSE06": 1.9, "DD-PBE0": 1.6, "HISS": -0.6, "HSE06, relaxed": 1.9}, "range_in_decades": 3.5, "H's_rate_over_D's": 2.2}, "400 °C": {"prefactor_THz": 280.0, "log10_of_the_rate_per_second": {"r²SCAN": 5.3, "HSE06": 4.6, "DD-PBE0": 4.3, "HISS": 2.6, "HSE06, relaxed": 4.6}, "range_in_decades": 2.7, "H's_rate_over_D's": 1.8}}}]}], "note_on_the_runs": "A run of rough relaxations has up to four, with the time of all and the steps of the longest.", "run_times": ["rough r²SCAN relaxations of a search, in our DFT code, 18 runs (155 atoms): 405 to 1,289 s each on 4 vCPUs (AMD EPYC, Intel Xeon).", "rough r²SCAN bands, with their saddles and descents, in our DFT code, 49 runs (155 atoms): 356 to 5,599 s each on 4 vCPUs (AMD EPYC, Intel Xeon).", "r²SCAN saddle search and single point, in our DFT code, 3 runs (155 atoms): 348 to 617 s each on 8 vCPUs (Intel Xeon).", "single points in HSE06, DD-PBE0, HISS, with the search for lower states, in our DFT code, 5 runs (155 atoms): 561 to 1,256 s each on 16 vCPUs (AMD EPYC, Intel Xeon).", "HSE06 saddle search and single point, in our DFT code, 2 runs (155 atoms): 39 to 40 s each on one H100.", "r²SCAN relaxation and single point, in our DFT code, 3 runs (155 atoms): 130 to 299 s each on 8 vCPUs (AMD EPYC, Intel Xeon).", "HSE06 relaxation and single point, in our DFT code, 2 runs (155 atoms): 22 s each on one H100.", "the whole cell's rough r²SCAN force constants, by finite differences, in our DFT code, 3 runs (155 atoms): 146 to 170 s each on one H100.", "single points in HSE06, DD-PBE0, HISS, with the search for lower states, in our DFT code (155 atoms): 41 s on one H100.", "HSE06 relaxation and single point, in our DFT code (155 atoms): 671 s on 16 vCPUs (AMD EPYC).", "the whole cell's rough r²SCAN force constants, by finite differences, in our DFT code (155 atoms): 2,583 s on 16 vCPUs (AMD EPYC).", "HSE06 saddle search and single point, in our DFT code (155 atoms): 913 s on 16 vCPUs (AMD EPYC)."]}